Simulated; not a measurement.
{"material": "C2/c Y₂MoO₆(100) on I4/mmm Sr₂ZnN₂(001)", "family": "junctions of semiconductors and insulators", "design": {"substrate": "Sr2ZnN2", "film": "Y2MoO6", "fit": 1}, "method": "One abrupt interface between two stoichiometric slabs in vacuum, at 0 K, with the film strained to the substrate. Indices are on the axes of each space group's standard setting. Each crystal was relaxed beforehand in r²SCAN+rVV10 in VASP. The learned potential PET-MAD ranked its faces and endings, and with D3 chose the arrangement, and but for magnetic metals and some other magnets set the film's thinning and inner displacements and each slab's far face, which DFT holds as they are. r²SCAN+rVV10 in our DFT code (PAW, 480 eV, dipole correction) relaxed up to 6 Å on each side of the interface, and the same atoms of each slab alone, for up to three pairs of endings. The values are those of the pair with the highest work of separation less the cost of its two cuts, which is the potential's less what the bare slabs gain in DFT. Band edges are those of the unstrained bulk crystals in HSE06, plus any spin–orbit shift from r²SCAN in VASP, lined up by the atoms' potentials in each slab's middle, and followed to the interface along any field there.", "check_against_measurements": {"summary": "The valence offsets were compared with published measurements on 103 pairs, whatever face was measured, and the conduction offsets on 40, many of them derived from measured gaps. They were 0.91 and 0.93 eV off (root mean square). Half of the valence offsets were within 0.38 eV, but 19 missed by over 1 eV, and the worst by 3.9 eV. Sorted afterwards, those with a face that is said to be made neutral by a partly filled plane, or with a warning of a field, did no better than predicting no change, and those with a gap of over 6 eV were about 1.2 eV off. The work and the dipole are unchecked. About a fifth of the library was added after this comparison: most of its magnets, ordered alloys and semimetals, every crystal of over 24 atoms, and those with Pr, Nd or a noble gas.", "properties": {"valence offset": {"bar": "missed, with a mean error in a change of 0.92 eV, against a bar of 0.35 and 1.76 for predicting no change", "least_change_taken_as_resolved": "0.95 eV"}, "conduction offset": {"bar": "missed, with a mean error in a change of 0.70 eV, against a bar of 0.35 and 1.42 for predicting no change", "least_change_taken_as_resolved": "0.95 eV"}}}, "known_limit": "Our DFT code often warns that a k-mesh, which is shifted off Γ, lacks the crystal's symmetry. For 107 bulk crystals with that warning, the HSE06 gaps were within 0.1 eV of VASP's. Its effect on the slabs is untested.", "warnings": ["Only those faces of Y₂MoO₆ that have small cells were tried, so it may have one of lower energy.", "Nothing tests how far the two crystals would react in time, or whether this interface could be grown. Other faces, endings or oxygen contents can give very different values."], "caution": "Some of these results are doubtful; see the notes after them.", "substrate": {"formula": "Sr2ZnN2", "space_group": "I4/mmm", "lattice_lengths_A": [3.841, 3.841, 12.784], "face": "(001)", "cells_in_the_ending": 1, "outer_planes_before_relaxing": "SrN, Zn at 2.0 Å", "on_the_relaxed_bare_face": "each element's outermost atom lies at a depth of 0.0 Å for Sr, 0.2 Å for N and 2.1 Å for Zn", "hse06_gap_eV": 1.62, "r2scan_rvv10_gap_without_spin_orbit_coupling_eV": 1.08, "spin_orbit_coupling_included": true, "bare_ionisation_energy_eV": 2.21, "bare_electron_affinity_eV": 0.59}, "film": {"formula": "Y2MoO6", "space_group": "C2/c", "lattice_lengths_A": [16.307, 10.98, 5.335], "face": "(100)", "cells_in_the_ending": 1, "outer_planes_before_relaxing": "O₄, Y₂Mo₂ at 1.1 Å, O₄ at 2.1 Å, O₄ at 2.5 Å", "on_the_relaxed_bare_face": "each element's outermost atom lies at a depth of 0.0 Å for O, 1.1 Å for Mo and 1.3 Å for Y", "note": "The lattice lengths are the unstrained crystal's, and the bare levels the strained film's.", "hse06_gap_eV": 3.33, "r2scan_rvv10_gap_without_spin_orbit_coupling_eV": 2.3, "spin_orbit_coupling_included": true, "bare_ionisation_energy_eV": 7.0, "bare_electron_affinity_eV": 3.67}, "fit": "1 cell of Y₂MoO₆(100) on 4 of Sr₂ZnN₂(001), with [001] along [1-10], in 59.0 Å² and 188 atoms; the film is strained by +1.8% and −1.1% in the plane and −0.1% along its normal", "values": {"valence_offset_eV": -2.49, "conduction_offset_eV": -0.78, "work_of_separation_J_per_m2": 1.32, "shortest_distance_across_A": 2.42, "interface_dipole_eV": 2.3, "alignment": "staggered (type II), with the lower conduction edge in Y₂MoO₆ and the higher valence edge in Sr₂ZnN₂"}, "standard_errors": {}, "definitions": {"valence_offset_eV": "The film's valence edge less the substrate's.", "conduction_offset_eV": "The film's conduction edge less the substrate's.", "work_of_separation_J_per_m2": "The energy to part the interface into two relaxed slabs, with the film still strained.", "shortest_distance_across_A": "The shortest distance between an atom of the substrate and one of the film.", "interface_dipole_eV": "How far joining raises the film's levels against the substrate's, from where a common vacuum level puts them."}, "search": ["the learned potential PET-MAD, with D3's dispersion, relaxed 32 placings, and has a work of separation of 1.36 J/m² for this one", "Sr₂ZnN₂ ends, before relaxing and in one cell of its face, in SrN, Zn at 2.0 Å", "Y₂MoO₆ ends, before relaxing and in one cell of its face, in O₄, Y₂Mo₂ at 1.1 Å, O₄ at 2.1 Å, O₄ at 2.5 Å"], "other_endings": [], "bonding": "shortest distance across 2.42 Å (Y–N, the film's atom first); contacts within 1.17 times their covalent radii and 0.7 Å of both atoms' shortest: Y–N 3.4 per nm² at 2.42 Å, O–Sr 13.6 per nm² at 2.49–2.75 Å", "structure": {"cell_A": [[3.841, 3.841, 0.0], [-7.682, 7.682, 0.0], [0.0, 0.0, 61.44]], "symbols": "Sr N Zn N Sr Sr N Zn N Sr Sr N Zn N Sr Sr N Zn N Sr Sr N Zn N Sr Sr N Zn N Sr Sr N Zn N Sr Sr N Zn N Sr Sr N Zn N Sr Sr N Zn N Sr Sr N Zn N Sr Sr N Zn N Sr Sr N Zn N Sr Sr N Zn N Sr Sr N Zn N Sr Sr N Zn N Sr O O O O Y Y Mo Mo O O O O O O O O Y Y Y Y O O O O O O O O Mo Mo Y Y O O O O O O O O Y Y Mo Mo O O O O O O O O Y Y Y Y O O O O O O O O Mo Mo Y Y O O O O O O O O Y Y Mo Mo O O O O O O O O Y Y Y Y O O O O O O O O Mo Mo Y Y O O O O", "substrate_atoms": 80, "positions_from_the_learned_potential_A": [[-3.84, 3.84, 6.83], [-1.92, 5.76, 7.12], [-1.92, 5.76, 8.94], [-1.92, 5.76, 10.76], [-0.0, 7.68, 10.95], [-1.92, 5.76, 13.29], [-0.0, 7.68, 13.49], [-0.0, 7.68, 15.31], [-0.0, 7.68, 17.14], [-1.92, 5.76, 17.33], [-0.0, 7.68, 19.68], [-1.92, 5.76, 19.88], [-1.92, 5.76, 21.7], [-1.92, 5.76, 23.53], [-0.0, 7.68, 23.73], [-1.92, 5.77, 26.09], [-0.05, 7.66, 26.06], [-3.78, 3.87, 27.85], [-3.67, 4.07, 29.58], [-1.7, 5.68, 30.33], [-3.84, 7.68, 6.83], [-5.76, 5.76, 7.12], [-5.76, 5.76, 8.94], [-1.92, 9.6, 10.76], [-3.85, 7.68, 10.95], [-1.92, 9.6, 13.29], [-3.84, 7.68, 13.49], [-3.84, 7.68, 15.31], [-3.84, 7.68, 17.14], [-1.92, 9.6, 17.33], [-3.84, 7.68, 19.68], [-1.92, 9.6, 19.88], [-1.92, 9.6, 21.7], [-1.92, 9.6, 23.53], [-3.84, 7.68, 23.73], [-5.77, 5.77, 26.2], [-3.85, 7.7, 26.63], [-3.83, 7.71, 28.48], [-3.87, 7.76, 30.37], [-5.57, 5.68, 30.23], [-7.68, 7.68, 6.83], [-5.76, 9.6, 7.12], [-5.76, 9.6, 8.94], [1.92, 1.92, 10.76], [3.84, 3.84, 10.95], [1.92, 1.92, 13.29], [3.84, 3.84, 13.49], [3.84, 3.84, 15.31], [3.84, 3.84, 17.14], [1.92, 1.92, 17.33], [3.84, 3.84, 19.68], [1.92, 1.92, 19.88], [1.92, 1.92, 21.7], [1.92, 1.92, 23.53], [3.84, 3.84, 23.73], [-5.76, 9.6, 26.2], [-7.67, 7.68, 26.63], [-7.65, 7.69, 28.48], [-7.61, 7.65, 30.37], [1.85, 2.11, 30.23], [0.01, 3.84, 6.83], [-1.92, 1.92, 7.12], [-1.92, 1.92, 8.94], [1.92, 5.76, 10.76], [-0.0, 3.84, 10.95], [1.92, 5.76, 13.29], [-0.0, 3.84, 13.49], [-0.0, 3.84, 15.31], [-0.0, 3.84, 17.14], [1.92, 5.76, 17.33], [-0.0, 3.84, 19.68], [1.92, 5.76, 19.88], [1.92, 5.76, 21.7], [1.92, 5.76, 23.53], [-0.0, 3.84, 23.73], [-1.91, 1.92, 26.09], [-0.03, 3.8, 26.06], [0.03, 3.9, 27.85], [0.23, 4.01, 29.58], [-1.99, 2.13, 30.33], [-0.72, 4.35, 54.61], [0.51, 6.96, 54.61], [2.01, 4.09, 54.5], [-3.59, 5.85, 54.5], [0.14, 0.31, 53.32], [-3.53, 7.82, 53.32], [0.54, 4.2, 53.49], [-3.48, 4.38, 53.49], [0.23, 2.56, 52.69], [-1.28, 7.91, 52.7], [-5.53, 8.14, 52.49], [-3.38, 9.83, 52.49], [0.3, 5.52, 52.24], [-2.16, 4.14, 52.24], [2.52, 4.16, 51.88], [-3.52, 6.36, 51.88], [-5.54, 6.2, 50.93], [-5.32, 9.82, 50.93], [-1.56, 2.26, 50.96], [-1.58, 6.12, 50.97], [-1.76, 8.06, 49.83], [0.39, 2.1, 49.82], [0.44, 6.65, 49.69], [-1.03, 4.28, 49.7], [-5.26, 7.9, 49.55], [-3.61, 10.1, 49.55], [-3.42, 5.7, 49.33], [1.89, 4.27, 49.32], [-3.81, 4.12, 48.55], [0.29, 3.88, 48.56], [-3.47, 8.2, 48.33], [-7.16, 8.05, 48.33], [-1.33, 7.58, 47.39], [-0.12, 2.53, 47.39], [-2.53, 4.02, 47.29], [0.18, 5.15, 47.3], [-2.67, 9.99, 46.85], [-5.38, 8.85, 46.85], [-3.86, 6.43, 46.76], [2.6, 3.79, 46.76], [-1.73, 5.8, 45.82], [-1.88, 2.11, 45.82], [-5.22, 6.05, 45.6], [2.2, 2.44, 45.59], [-1.79, 8.31, 44.82], [0.61, 2.06, 44.83], [0.05, 6.12, 44.63], [-1.57, 3.9, 44.63], [-5.62, 7.34, 44.44], [-4.18, 9.74, 44.44], [-3.43, 5.95, 44.34], [2.1, 4.26, 44.34], [0.11, 4.21, 43.21], [-3.47, 3.95, 43.21], [-3.52, 7.85, 43.21], [0.16, 0.32, 43.21], [0.07, 2.21, 42.08], [-1.62, 7.76, 42.07], [-5.42, 8.51, 41.98], [-3.02, 9.94, 41.98], [0.43, 5.89, 41.79], [-1.79, 4.27, 41.79], [2.26, 3.7, 41.6], [-3.96, 6.11, 41.59], [1.87, 2.12, 40.82], [-5.56, 5.71, 40.83], [-1.63, 2.36, 40.59], [-1.48, 6.05, 40.59], [0.51, 1.73, 39.66], [-2.12, 8.21, 39.66], [-4.53, 9.7, 39.56], [-5.66, 6.99, 39.56], [-0.83, 4.15, 39.12], [0.3, 6.85, 39.12], [1.82, 4.43, 39.03], [-3.24, 5.63, 39.02], [-7.57, 7.64, 38.09], [-3.88, 7.79, 38.09], [0.46, 4.04, 37.86], [-3.65, 4.28, 37.86], [0.07, 2.44, 37.1], [-1.41, 7.75, 37.1], [-5.8, 7.94, 36.8], [-3.58, 9.56, 36.8], [0.09, 5.39, 36.76], [-2.3, 3.92, 36.76], [2.25, 3.92, 36.58], [-3.77, 6.09, 36.57], [-5.73, 6.06, 35.43], [-5.46, 9.63, 35.43], [-1.65, 2.04, 35.56], [-1.8, 6.02, 35.56], [-1.91, 7.88, 34.38], [0.2, 1.93, 34.38], [0.29, 6.55, 34.41], [-1.13, 4.13, 34.41], [-5.53, 7.68, 33.78], [-3.84, 9.83, 33.79], [-3.56, 5.67, 33.76], [1.83, 4.11, 33.77], [-3.88, 3.98, 33.18], [0.14, 3.79, 33.18], [-3.57, 7.87, 32.84], [0.19, 0.26, 32.84], [-1.36, 7.77, 31.94], [0.09, 2.48, 31.94], [-2.48, 3.83, 32.12], [-0.0, 5.19, 32.11]], "relaxed_positions_A": [[-3.84, 3.84, 6.83], [-1.92, 5.76, 7.12], [-1.92, 5.76, 8.94], [-1.92, 5.76, 10.76], [-0.0, 7.68, 10.95], [-1.92, 5.76, 13.29], [0.0, 7.68, 13.49], [0.0, 7.68, 15.31], [0.0, 7.68, 17.14], [-1.92, 5.76, 17.33], [0.0, 7.68, 19.68], [-1.92, 5.76, 19.88], [-1.92, 5.76, 21.7], [-1.92, 5.76, 23.53], [0.0, 7.68, 23.73], [-1.91, 5.76, 26.08], [-0.05, 7.66, 26.08], [-3.79, 3.89, 27.87], [-3.63, 4.1, 29.6], [-1.68, 5.7, 30.28], [-3.84, 7.68, 6.83], [-5.76, 5.76, 7.12], [-5.76, 5.76, 8.94], [-1.92, 9.6, 10.76], [-3.85, 7.68, 10.95], [-1.92, 9.6, 13.29], [-3.84, 7.68, 13.49], [-3.84, 7.68, 15.31], [-3.84, 7.68, 17.14], [-1.92, 9.6, 17.33], [-3.84, 7.68, 19.68], [-1.92, 9.6, 19.88], [-1.92, 9.6, 21.7], [-1.92, 9.6, 23.53], [-3.84, 7.68, 23.73], [-5.76, 5.76, 26.19], [-3.84, 7.69, 26.66], [-3.83, 7.72, 28.5], [-3.86, 7.76, 30.41], [-5.54, 5.68, 30.22], [-7.68, 7.68, 6.83], [-5.76, 9.6, 7.12], [-5.76, 9.6, 8.94], [1.92, 1.92, 10.76], [3.84, 3.84, 10.95], [1.92, 1.92, 13.29], [3.84, 3.84, 13.49], [3.84, 3.84, 15.31], [3.84, 3.84, 17.14], [1.92, 1.92, 17.33], [3.84, 3.84, 19.68], [1.92, 1.92, 19.88], [1.92, 1.92, 21.7], [1.92, 1.92, 23.53], [3.84, 3.84, 23.73], [-5.76, 9.6, 26.19], [-7.67, 7.68, 26.66], [-7.64, 7.69, 28.5], [-7.6, 7.66, 30.41], [1.84, 2.13, 30.22], [0.01, 3.84, 6.83], [-1.92, 1.92, 7.12], [-1.92, 1.92, 8.94], [1.92, 5.76, 10.76], [-0.0, 3.84, 10.95], [1.92, 5.76, 13.29], [0.0, 3.84, 13.49], [0.0, 3.84, 15.31], [0.0, 3.84, 17.14], [1.92, 5.76, 17.33], [0.0, 3.84, 19.68], [1.92, 5.76, 19.88], [1.92, 5.76, 21.7], [1.92, 5.76, 23.53], [0.0, 3.84, 23.73], [-1.92, 1.93, 26.08], [-0.02, 3.79, 26.08], [0.05, 3.89, 27.87], [0.27, 4.05, 29.6], [-1.97, 2.16, 30.28], [-0.73, 4.34, 54.58], [0.51, 6.95, 54.58], [2.01, 4.08, 54.48], [-3.59, 5.84, 54.48], [0.13, 0.3, 53.29], [-3.54, 7.81, 53.29], [0.53, 4.19, 53.46], [-3.49, 4.37, 53.46], [0.22, 2.55, 52.66], [-1.29, 7.9, 52.67], [-5.53, 8.13, 52.47], [-3.38, 9.83, 52.46], [0.3, 5.52, 52.21], [-2.16, 4.14, 52.21], [2.51, 4.15, 51.85], [-3.53, 6.35, 51.85], [-5.54, 6.19, 50.9], [-5.32, 9.82, 50.9], [-1.56, 2.26, 50.94], [-1.58, 6.12, 50.94], [-1.76, 8.05, 49.8], [0.38, 2.09, 49.8], [0.43, 6.64, 49.66], [-1.03, 4.27, 49.67], [-5.27, 7.9, 49.52], [-3.62, 10.09, 49.52], [-3.42, 5.69, 49.3], [1.88, 4.27, 49.29], [-3.81, 4.12, 48.52], [0.29, 3.87, 48.53], [-3.47, 8.2, 48.3], [-7.16, 8.05, 48.3], [-1.33, 7.57, 47.36], [-0.12, 2.52, 47.36], [-2.53, 4.01, 47.27], [0.18, 5.14, 47.27], [-2.67, 9.98, 46.83], [-5.38, 8.85, 46.83], [-3.87, 6.42, 46.73], [2.6, 3.79, 46.73], [-1.73, 5.79, 45.8], [-1.88, 2.11, 45.79], [-5.23, 6.04, 45.57], [2.2, 2.44, 45.56], [-1.79, 8.3, 44.79], [0.6, 2.05, 44.8], [0.05, 6.11, 44.6], [-1.57, 3.89, 44.6], [-5.63, 7.33, 44.41], [-4.18, 9.74, 44.41], [-3.43, 5.94, 44.31], [2.1, 4.25, 44.31], [0.11, 4.2, 43.18], [-3.47, 3.94, 43.18], [-3.52, 7.84, 43.18], [0.15, 0.31, 43.18], [0.06, 2.21, 42.05], [-1.62, 7.75, 42.04], [-5.42, 8.5, 41.95], [-3.03, 9.93, 41.95], [0.43, 5.88, 41.76], [-1.79, 4.26, 41.76], [2.26, 3.69, 41.57], [-3.96, 6.1, 41.56], [1.86, 2.11, 40.79], [-5.56, 5.71, 40.8], [-1.63, 2.35, 40.56], [-1.49, 6.04, 40.57], [0.5, 1.73, 39.63], [-2.13, 8.2, 39.63], [-4.54, 9.69, 39.53], [-5.67, 6.98, 39.54], [-0.83, 4.14, 39.09], [0.3, 6.84, 39.09], [1.81, 4.42, 39.0], [-3.24, 5.62, 39.0], [-7.58, 7.63, 38.06], [-3.88, 7.78, 38.06], [0.45, 4.03, 37.84], [-3.65, 4.28, 37.83], [0.06, 2.43, 37.09], [-1.42, 7.73, 37.1], [-5.8, 7.94, 36.79], [-3.58, 9.56, 36.79], [0.07, 5.38, 36.74], [-2.3, 3.9, 36.74], [2.24, 3.91, 36.56], [-3.78, 6.07, 36.57], [-5.74, 6.06, 35.38], [-5.46, 9.62, 35.38], [-1.66, 2.03, 35.52], [-1.82, 6.02, 35.52], [-1.92, 7.88, 34.38], [0.2, 1.92, 34.38], [0.28, 6.54, 34.41], [-1.13, 4.12, 34.41], [-5.51, 7.72, 33.8], [-3.8, 9.85, 33.8], [-3.59, 5.68, 33.77], [1.84, 4.09, 33.77], [-3.88, 3.98, 33.18], [0.14, 3.8, 33.17], [-3.57, 7.88, 32.81], [0.2, 0.27, 32.81], [-1.35, 7.76, 31.94], [0.08, 2.48, 31.94], [-2.49, 3.83, 32.12], [-0.0, 5.19, 32.12]], "largest_force_eV_per_A": 0.035}, "notes_on_the_results": {"warnings": ["Alone, the slab of Sr₂ZnN₂ has states deep in its gap, as a face that isn't fully reconstructed does. Its bare levels, the dipole and the work may therefore be far from a real surface's, and so may the line-up where the crystals hardly bond."]}, "run_times": ["structure search with the learned potential PET-MAD and D3 (188 atoms): 435 s on 16 vCPUs (AMD EPYC).", "r²SCAN+rVV10 potentials and edges of a bulk crystal in our DFT code, 2 runs (5 to 36 atoms): 4 to 29 s each on 16 vCPUs (AMD EPYC, Intel Xeon).", "HSE06 band edges of a bulk crystal in our DFT code (5 atoms): 6 s on 16 vCPUs (AMD EPYC).", "HSE06 band edges of a bulk crystal in our DFT code (36 atoms): 14 s on 60 vCPUs (AMD EPYC).", "r²SCAN+rVV10 relaxation of a slab in our DFT code, 3 runs (80 to 188 atoms): 58 to 814 s each on 16 vCPUs (AMD EPYC).", "r²SCAN+rVV10 single point of a slab in our DFT code, 3 runs (80 to 188 atoms): 30 to 394 s each on 16 vCPUs (AMD EPYC)."]}